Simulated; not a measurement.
{"material": "amorphous Si₂₀Ge₁₇As₅Te₅₈", "family": "chalcogenide glasses", "design": {"Ge": 17, "As": 5, "Sb": 0, "Si": 20, "Ga": 0, "chalcogens": {"Te": 100}}, "nominal_atomic_percent": {"Si": 20, "Ge": 17, "As": 5, "Te": 58.0}, "method": "One small cell of this glass, which a learned potential quenched from the melt. r²SCAN-D3 in the DFT code relaxed the atoms without spin, in a cell whose volume the potential had set, and HSE06 was run on the result. A gap lies between a cell's highest filled and lowest empty levels at Γ. The gap without tail states leaves about four orbitals per hundred atoms out of each band. The formation energy is from the elements' crystals, with no correction. The quench is many orders of magnitude faster than any real melt's, and the glass has no hydrogen or pores, so a deposited film may be denser or lighter. This composition may crystallise or unmix when it is really melted. In tests r²SCAN-D3 lowered the potential's resting cells by 20 to 75 meV/atom, so the potential's structures are approximate.", "check_against_measurements": "None of these values has been checked against measurements.", "atoms_in_the_cell": {"As": 4, "Ge": 13, "Si": 16, "Te": 46}, "shows_crystalline_order": false, "formation_energy_ev_per_atom": 0.028, "r2scan_gap_ev": 0.612, "r2scan_gap_without_tail_states_ev": 1.173, "hse06_gap_ev": 0.912, "hse06_gap_without_tail_states_ev": 1.532, "relaxation": {"converged": true, "steps": 11, "energy_change_ev": -1.733, "largest_force_left_ev_per_angstrom": 0.057}, "structure_from_the_learned_potential": {"cubic_cell_side_angstrom": 13.932, "positions_angstrom": {"As": [[11.731, 3.315, 7.652], [11.029, 4.048, 12.734], [11.124, 3.151, 3.793], [6.915, 12.679, 10.653]], "Ge": [[5.561, 8.497, 6.271], [0.462, 10.206, 4.516], [11.253, 9.59, 11.896], [2.685, 1.908, 0.211], [5.857, 12.906, 1.372], [2.651, 0.003, 10.285], [1.024, 9.351, 2.177], [12.482, 1.821, 0.285], [3.032, 4.806, 6.842], [1.76, 3.61, 12.127], [9.902, 5.965, 11.621], [5.853, 2.141, 12.376], [0.137, 13.392, 10.538]], "Si": [[7.748, 10.388, 3.116], [3.648, 6.991, 3.554], [9.358, 2.355, 5.188], [7.045, 8.457, 4.346], [12.802, 5.398, 13.647], [2.76, 10.3, 10.247], [11.251, 1.002, 8.08], [11.899, 7.353, 0.731], [7.514, 10.951, 9.062], [10.883, 8.638, 4.346], [8.804, 2.057, 1.638], [5.337, 8.307, 11.025], [13.587, 5.393, 9.938], [3.976, 1.744, 9.243], [1.332, 13.152, 2.232], [9.329, 12.816, 10.736]], "Te": [[0.779, 6.291, 12.091], [12.504, 9.395, 6.118], [2.694, 4.762, 4.229], [13.929, 3.834, 1.376], [13.126, 9.483, 0.22], [3.445, 12.063, 8.627], [3.153, 8.829, 5.214], [9.017, 7.574, 5.66], [3.363, 7.953, 9.464], [2.975, 2.136, 6.978], [6.444, 0.908, 9.133], [10.305, 11.913, 12.863], [13.335, 13.526, 7.949], [10.21, 1.214, 10.403], [4.004, 0.002, 12.605], [10.963, 0.842, 2.415], [6.745, 10.401, 0.82], [7.042, 12.702, 3.822], [10.257, 10.542, 2.838], [5.41, 5.883, 7.292], [4.837, 3.485, 0.549], [13.704, 2.895, 10.458], [7.538, 8.554, 9.831], [2.825, 11.214, 1.689], [13.741, 12.74, 4.177], [9.706, 0.078, 6.25], [12.074, 6.739, 3.176], [11.384, 6.665, 9.572], [0.174, 13.609, 0.004], [7.531, 5.077, 10.921], [4.358, 10.291, 12.228], [6.094, 6.694, 2.823], [6.394, 11.1, 6.841], [9.35, 4.396, 0.813], [0.792, 6.056, 7.776], [9.207, 3.93, 7.115], [7.328, 2.478, 3.684], [5.881, 6.493, 12.686], [0.322, 10.661, 10.634], [13.078, 2.748, 5.449], [10.029, 11.296, 8.823], [9.637, 7.869, 13.534], [7.785, 0.554, 13.825], [2.838, 1.119, 2.817], [3.869, 3.957, 10.451], [2.39, 7.251, 1.38]]}}, "structure_relaxed_by_dft": {"cubic_cell_side_angstrom": 13.932, "positions_angstrom": {"As": [[11.73, 3.167, 7.664], [10.849, 4.0, 12.674], [11.099, 3.088, 3.723], [6.938, 12.742, 10.625]], "Ge": [[5.739, 8.417, 6.214], [0.555, 10.45, 4.574], [11.383, 9.795, 11.809], [3.002, 2.048, 0.178], [5.819, 12.758, 1.348], [2.474, 0.027, 10.255], [0.834, 9.498, 2.159], [12.19, 1.531, 0.078], [3.226, 4.925, 6.891], [1.71, 3.329, 12.26], [9.957, 6.034, 11.684], [5.977, 2.277, 12.285], [13.801, 13.426, 10.503]], "Si": [[7.687, 10.352, 3.036], [3.706, 7.117, 3.566], [9.346, 2.312, 5.178], [7.22, 8.364, 4.327], [12.669, 5.176, 13.714], [2.564, 10.242, 10.45], [11.203, 0.869, 7.947], [12.015, 7.308, 0.621], [7.573, 11.047, 9.057], [11.06, 8.728, 4.266], [8.712, 1.999, 1.585], [5.179, 8.49, 11.154], [13.738, 5.192, 10.05], [3.954, 1.688, 9.282], [1.083, 13.231, 2.151], [9.394, 12.792, 10.747]], "Te": [[0.897, 5.92, 12.301], [12.559, 9.448, 6.125], [2.443, 5.123, 4.405], [13.703, 3.489, 1.3], [13.466, 9.179, 13.599], [3.656, 11.995, 9.023], [3.477, 9.054, 5.158], [9.241, 7.579, 5.558], [3.363, 8.056, 9.433], [3.694, 2.357, 6.852], [6.457, 0.976, 9.132], [10.34, 11.979, 12.92], [13.31, 13.466, 7.828], [10.223, 1.188, 10.288], [3.972, 0.146, 12.563], [10.809, 0.748, 2.414], [6.656, 10.251, 0.766], [6.955, 12.624, 3.777], [10.229, 10.446, 2.653], [5.589, 6.044, 7.467], [5.015, 3.536, 0.627], [13.575, 2.707, 10.689], [7.551, 9.024, 10.483], [2.705, 11.362, 1.842], [13.504, 12.876, 4.135], [9.611, 0.0, 6.177], [12.271, 6.845, 3.06], [11.676, 6.646, 9.709], [13.928, 13.435, 13.839], [7.549, 5.246, 10.871], [3.869, 10.052, 12.634], [6.12, 6.549, 2.96], [6.415, 10.885, 6.862], [9.212, 4.365, 0.808], [0.836, 5.833, 7.824], [9.344, 3.999, 7.044], [7.302, 2.495, 3.662], [5.898, 6.557, 12.633], [0.093, 10.663, 10.237], [13.037, 2.997, 5.4], [10.101, 11.257, 8.835], [9.74, 7.931, 13.569], [7.759, 0.493, 13.78], [2.444, 1.359, 2.627], [3.766, 3.858, 10.599], [2.419, 7.434, 1.444]]}}, "run_times": ["a learned potential's quench at 0.5 K/ps in LAMMPS, 4 melts to a run, 4 runs (400 atoms): 6,121 to 6,643 s each on 4 vCPUs (AMD EPYC).", "a learned potential's quench of 6 small cells in LAMMPS (81 atoms): 235 s on 4 vCPUs (AMD EPYC).", "r²SCAN-D3 relaxation, 6 runs (79 to 81 atoms): 165 to 563 s each on 16 vCPUs (AMD EPYC, Intel Xeon).", "r²SCAN-D3 single point, 6 runs (79 to 81 atoms): 15 to 38 s each on 16 vCPUs (AMD EPYC, Intel Xeon).", "HSE06 single point, 6 runs (79 to 81 atoms): 27 to 94 s each on 16 vCPUs (AMD EPYC, Intel Xeon)."]}